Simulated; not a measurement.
{"material": "P4₃2₁2 SiO₂(001) on Pnma YCuS₂(101)", "family": "junctions of semiconductors and insulators", "design": {"substrate": "YCuS2", "film": "SiO2 P4_32_12", "fit": 1}, "method": "One abrupt interface between two stoichiometric slabs in vacuum, at 0 K, with the film strained to the substrate. Indices are on the axes of each space group's standard setting. Each crystal was relaxed beforehand in r²SCAN+rVV10 in VASP. The learned potential PET-MAD ranked its faces and endings, and with D3 chose the arrangement, and but for magnetic metals and some other magnets set the film's thinning and inner displacements and each slab's far face, which DFT holds as they are. r²SCAN+rVV10 in our DFT code (PAW, 480 eV, dipole correction) relaxed up to 6 Å on each side of the interface, and the same atoms of each slab alone, for up to three pairs of endings. The values are those of the pair with the highest work of separation less the cost of its two cuts, which is the potential's less what the bare slabs gain in DFT. That pair's bare film is then compared, by its shape, with a table, made once beforehand, of the substrates that this library's calculations relaxed for the same cut of its face. Here the most like of them lies clearly above the lowest in a cell that tiles this one, of those with no more paired anions. So the film is also started from that lowest slab, strained to fit, and relaxed and run in the same way as the search's. It ends 0.50 J/m² lower, so the work of separation, the film's bare levels and the dipole are that film's. The field that carries the film's band edges to the interface in the joined cell is still fitted with the search's own film. Band edges are those of the unstrained bulk crystals in HSE06, plus any spin–orbit shift, lined up by the atoms' potentials in each slab's middle, and followed to the interface along any field there. The spin–orbit shifts of YCuS₂ are from r²SCAN in VASP.", "check_against_measurements": {"summary": "The valence offsets were compared with published measurements on 103 pairs, whatever face was measured, and the conduction offsets on 40, many of them derived from measured gaps. They were 0.91 and 0.93 eV off (root mean square). Half of the valence offsets were within 0.38 eV, but 19 missed by over 1 eV, and the worst by 3.9 eV. Sorted afterwards, those with a face that is said to be made neutral by a partly filled plane, or with a warning of a field, did no better than predicting no change, and those with a gap of over 6 eV were about 1.2 eV off. The work and the dipole are unchecked. About a fifth of the library was added after this comparison: most of its magnets, ordered alloys and semimetals, every crystal of over 24 atoms, and those with Pr, Nd or a noble gas.", "properties": {"valence offset": {"bar": "missed, with a mean error in a change of 0.92 eV, against a bar of 0.35 and 1.76 for predicting no change", "least_change_taken_as_resolved": "0.95 eV"}, "conduction offset": {"bar": "missed, with a mean error in a change of 0.70 eV, against a bar of 0.35 and 1.42 for predicting no change", "least_change_taken_as_resolved": "0.95 eV"}}}, "warnings": ["Only those faces of SiO₂ that have small cells were tried, so it may have one of lower energy.", "This form of SiO₂ is keatite, and not cristobalite.", "Nothing tests how far the two crystals would react in time, or whether this interface could be grown. Other faces, endings or oxygen contents can give very different values."], "caution": "Some of these results are doubtful; see the notes after them.", "substrate": {"formula": "YCuS2", "space_group": "Pnma", "lattice_lengths_A": [13.398, 3.93, 6.229], "face": "(101)", "cells_in_the_ending": 1, "outer_planes_before_relaxing": "CuS, CuS at 0.8 Å, S at 1.3 Å, Y₂ at 1.7 Å", "on_the_relaxed_bare_face": "each element's outermost atom lies at a depth of 0.0 Å for S, 0.6 Å for Cu and 1.7 Å for Y", "hse06_gap_eV": 2.65, "r2scan_rvv10_gap_without_spin_orbit_coupling_eV": 1.89, "spin_orbit_coupling_included": true, "bare_ionisation_energy_eV": 6.13, "bare_electron_affinity_eV": 3.49}, "film": {"formula": "SiO2", "space_group": "P4_32_12", "lattice_lengths_A": [7.518, 7.518, 8.595], "face": "(001)", "cells_in_the_ending": 1, "outer_planes_before_relaxing": "O, O at 0.5 Å, O at 0.8 Å, Si₃ at 1.3 Å (the cut goes through a plane of O₂, and leaves it partly filled, with O)", "on_the_relaxed_bare_face": "each element's outermost atom lies at a depth of 0.0 Å for O and 1.1 Å for Si", "note": "The lattice lengths are the unstrained crystal's, and the bare levels the strained film's.", "hse06_gap_eV": 7.59, "r2scan_rvv10_gap_without_spin_orbit_coupling_eV": 6.26, "spin_orbit_coupling_included": false, "bare_ionisation_energy_eV": 9.88, "bare_electron_affinity_eV": 2.29}, "fit": "2 cells of SiO₂(001) on 2 of YCuS₂(101), with [100] along [010], in 116.1 Å² and 290 atoms; the film is strained by +4.5% and −1.7% in the plane and −2.1% along its normal", "values": {"valence_offset_eV": null, "conduction_offset_eV": null, "work_of_separation_J_per_m2": null, "shortest_distance_across_A": null, "interface_dipole_eV": null, "alignment": null}, "standard_errors": {}, "definitions": {"valence_offset_eV": "The film's valence edge less the substrate's.", "conduction_offset_eV": "The film's conduction edge less the substrate's.", "work_of_separation_J_per_m2": "The energy to part the interface into two relaxed slabs, with the film still strained.", "shortest_distance_across_A": "The shortest distance between an atom of the substrate and one of the film.", "interface_dipole_eV": "How far joining raises the film's levels against the substrate's, from where a common vacuum level puts them."}, "search": ["YCuS₂ ends, before relaxing and in one cell of its face, in CuS, CuS at 0.8 Å, S at 1.3 Å, Y₂ at 1.7 Å", "SiO₂ ends, before relaxing and in one cell of its face, in O, O at 0.5 Å, O at 0.8 Å, Si₃ at 1.3 Å (the cut goes through a plane of O₂, and leaves it partly filled, with O)", "SiO₂ is chiral, and the search may have laid it in either hand"], "other_endings": null, "bonding": null, "structure": {"cell_A": [[7.86, 0.0, 0.0], [0.0, 14.775, 0.0], [0.0, 0.0, 56.0]], "symbols": "S Cu Cu S S Y Y S S Y Y S S Cu Cu S S Cu Cu S S Y Y S S Y Y S S Cu Cu S S Cu Cu S S Y Y S S Y Y S S Cu Cu S S Cu Cu S S Y Y S S Y Y S S Cu Cu S S Cu Cu S S Y Y S S Y Y S S Cu Cu S S Cu Cu S S Y Y S S Y Y S S Cu Cu S S Cu Cu S S Y Y S S Y Y S S Cu Cu S S Cu Cu S S Y Y S S Y Y S S Cu Cu S O O O Si Si Si O O O O O O Si Si Si O O O O O O Si Si Si O O O O O O Si Si Si O O O O O O Si Si Si O O O O O O Si Si Si O O O O O O Si Si Si O O O O O O Si Si Si O O O O O O Si Si Si O O O O O O Si Si Si O O O O O O Si Si Si O O O O O O Si Si Si O O O O O O Si Si Si O O O O O O Si Si Si O O O O O O Si Si Si O O O O O O Si Si Si O O O O O O Si Si Si O O O O O O Si Si Si O O O", "substrate_atoms": 128, "positions_from_the_learned_potential_A": [[2.94, 13.54, 7.44], [2.94, 0.88, 8.08], [0.98, 9.18, 8.48], [2.95, 8.02, 8.39], [0.98, 1.75, 8.9], [0.98, 6.37, 9.49], [0.98, 13.67, 9.14], [0.98, 10.99, 9.78], [2.95, 4.8, 10.24], [2.94, 2.07, 10.83], [2.95, 9.6, 10.86], [2.94, 14.13, 11.23], [0.98, 7.76, 11.73], [2.95, 6.31, 11.97], [0.98, 0.03, 12.41], [0.98, 2.33, 12.61], [2.95, 10.79, 13.22], [2.95, 13.07, 13.33], [0.98, 6.8, 13.85], [2.95, 5.44, 14.11], [0.98, 13.76, 14.54], [0.98, 3.64, 14.94], [0.98, 11.0, 14.99], [0.98, 8.36, 15.52], [2.95, 2.14, 15.92], [2.95, 14.28, 16.45], [2.95, 6.87, 16.5], [2.95, 11.52, 16.91], [0.98, 5.07, 17.34], [2.95, 3.7, 17.59], [0.98, 12.21, 18.11], [0.98, 14.49, 18.23], [2.95, 8.16, 18.87], [2.95, 10.44, 18.98], [0.98, 4.18, 19.5], [2.95, 2.81, 19.75], [0.98, 11.13, 20.19], [0.98, 1.01, 20.59], [0.98, 8.38, 20.64], [0.98, 5.73, 21.17], [2.95, 14.29, 21.57], [2.95, 11.65, 22.1], [2.95, 4.24, 22.15], [2.95, 8.9, 22.56], [0.98, 2.44, 22.99], [2.95, 1.08, 23.24], [0.98, 9.58, 23.76], [0.98, 11.86, 23.88], [2.92, 5.56, 24.52], [2.92, 7.84, 24.6], [1.03, 1.64, 25.15], [3.06, 0.32, 25.45], [0.81, 8.46, 25.86], [1.09, 13.33, 26.12], [0.99, 5.77, 26.25], [1.05, 3.16, 26.86], [3.05, 11.87, 27.07], [2.9, 9.3, 27.31], [2.93, 1.63, 27.93], [2.77, 6.18, 28.26], [1.04, 14.58, 28.58], [2.98, 13.29, 28.83], [1.04, 7.28, 29.17], [1.48, 9.44, 29.53], [6.87, 13.54, 7.44], [6.87, 0.88, 8.08], [4.91, 9.18, 8.48], [6.88, 8.02, 8.39], [4.91, 1.75, 8.9], [4.91, 6.37, 9.49], [4.91, 13.67, 9.14], [4.91, 10.99, 9.78], [6.88, 4.8, 10.24], [6.87, 2.07, 10.83], [6.88, 9.6, 10.86], [6.87, 14.13, 11.23], [4.91, 7.76, 11.73], [6.88, 6.31, 11.97], [4.91, 0.03, 12.41], [4.91, 2.33, 12.61], [6.88, 10.79, 13.22], [6.88, 13.07, 13.33], [4.91, 6.8, 13.85], [6.88, 5.44, 14.11], [4.91, 13.76, 14.54], [4.91, 3.64, 14.94], [4.91, 11.0, 14.99], [4.91, 8.36, 15.52], [6.88, 2.14, 15.92], [6.88, 14.28, 16.45], [6.88, 6.87, 16.5], [6.88, 11.52, 16.91], [4.91, 5.07, 17.34], [6.88, 3.7, 17.59], [4.91, 12.21, 18.11], [4.91, 14.49, 18.23], [6.88, 8.16, 18.87], [6.88, 10.44, 18.98], [4.91, 4.18, 19.5], [6.88, 2.81, 19.75], [4.91, 11.13, 20.19], [4.91, 1.01, 20.59], [4.91, 8.38, 20.64], [4.91, 5.73, 21.17], [6.88, 14.29, 21.57], [6.88, 11.65, 22.1], [6.88, 4.24, 22.15], [6.88, 8.9, 22.56], [4.91, 2.44, 22.99], [6.88, 1.08, 23.24], [4.91, 9.58, 23.76], [4.91, 11.86, 23.88], [6.77, 5.45, 24.63], [6.83, 7.73, 24.58], [4.99, 1.67, 25.21], [6.93, 0.31, 25.43], [4.96, 8.46, 25.84], [5.02, 13.25, 26.11], [4.77, 5.75, 26.37], [4.92, 3.14, 26.97], [6.99, 11.66, 26.94], [6.76, 9.32, 28.14], [6.98, 1.7, 27.93], [6.67, 6.5, 28.77], [5.13, 14.52, 28.86], [7.11, 13.21, 28.49], [4.48, 7.36, 29.02], [4.38, 9.49, 29.42], [5.12, 3.05, 48.56], [0.21, 14.44, 46.95], [7.81, 3.52, 47.98], [1.31, 3.47, 47.22], [6.12, 3.62, 47.56], [6.62, 14.02, 46.79], [5.97, 12.62, 47.16], [2.06, 12.17, 46.82], [2.04, 2.14, 46.84], [6.22, 2.89, 46.07], [5.52, 0.23, 46.17], [2.59, 14.57, 45.74], [2.24, 13.05, 45.45], [2.5, 1.36, 45.46], [5.54, 1.63, 45.33], [3.96, 1.88, 44.99], [3.56, 12.45, 44.73], [0.87, 12.8, 44.59], [1.34, 1.69, 44.4], [6.5, 1.4, 44.02], [6.13, 12.66, 43.87], [4.55, 12.55, 43.46], [7.68, 12.39, 43.42], [0.07, 1.89, 43.42], [0.03, 3.45, 43.04], [4.26, 3.81, 42.64], [4.12, 13.83, 42.58], [0.2, 13.23, 42.11], [0.33, 1.09, 42.06], [3.97, 1.45, 41.65], [4.1, 3.0, 41.27], [3.74, 14.68, 41.26], [0.61, 14.52, 41.23], [2.19, 14.44, 40.84], [2.74, 3.48, 40.54], [5.46, 3.21, 40.41], [4.77, 14.29, 40.08], [7.49, 14.56, 39.95], [0.18, 3.35, 39.64], [1.76, 3.43, 39.25], [6.49, 3.6, 39.22], [6.13, 14.08, 39.22], [6.27, 12.53, 38.83], [2.04, 12.17, 38.42], [2.18, 2.15, 38.37], [6.1, 2.75, 37.91], [5.97, 0.12, 37.85], [2.33, 14.54, 37.44], [2.2, 12.99, 37.06], [2.55, 1.3, 37.06], [5.69, 1.47, 37.03], [4.11, 1.55, 36.64], [3.57, 12.52, 36.33], [0.84, 12.78, 36.19], [1.53, 1.7, 35.87], [6.67, 1.43, 35.74], [6.12, 12.63, 35.43], [4.54, 12.34, 35.07], [7.67, 12.38, 35.02], [0.17, 1.91, 35.03], [0.03, 3.46, 34.63], [4.49, 3.49, 34.5], [3.92, 13.34, 33.96], [0.09, 13.27, 33.69], [0.31, 1.11, 33.64], [3.87, 1.14, 33.56], [4.38, 2.61, 33.19], [3.58, 14.47, 32.88], [0.47, 14.53, 32.79], [2.04, 14.5, 32.34], [3.13, 3.3, 32.34], [5.76, 2.54, 32.35], [4.64, 14.3, 31.68], [7.28, 14.64, 31.52], [0.54, 3.15, 31.74], [2.02, 2.92, 31.28], [6.79, 3.16, 31.26], [5.95, 13.98, 30.84], [6.31, 12.43, 30.56], [2.58, 12.26, 30.42], [6.71, 2.47, 29.86], [5.12, 10.44, 48.56], [0.21, 7.05, 46.95], [7.81, 10.91, 47.98], [1.31, 10.86, 47.22], [6.12, 11.01, 47.56], [6.62, 6.63, 46.79], [5.97, 5.24, 47.16], [2.06, 4.79, 46.82], [2.04, 9.52, 46.84], [6.22, 10.28, 46.07], [5.52, 7.61, 46.17], [2.59, 7.18, 45.74], [2.24, 5.67, 45.45], [2.5, 8.75, 45.46], [5.54, 9.02, 45.33], [3.96, 9.27, 44.99], [3.56, 5.06, 44.73], [0.87, 5.41, 44.59], [1.34, 9.08, 44.4], [6.5, 8.79, 44.02], [6.13, 5.28, 43.87], [4.55, 5.16, 43.46], [7.68, 5.0, 43.42], [0.07, 9.28, 43.42], [0.03, 10.84, 43.04], [4.26, 11.2, 42.64], [4.12, 6.44, 42.58], [0.2, 5.84, 42.11], [0.33, 8.47, 42.06], [3.97, 8.84, 41.65], [4.1, 10.38, 41.27], [3.74, 7.3, 41.26], [0.61, 7.13, 41.23], [2.19, 7.05, 40.84], [2.74, 10.86, 40.54], [5.46, 10.6, 40.41], [4.77, 6.9, 40.08], [7.49, 7.17, 39.95], [0.18, 10.74, 39.64], [1.76, 10.82, 39.25], [6.49, 10.99, 39.22], [6.13, 6.69, 39.22], [6.27, 5.14, 38.83], [2.04, 4.78, 38.42], [2.18, 9.54, 38.37], [6.1, 10.14, 37.91], [5.97, 7.51, 37.85], [2.33, 7.15, 37.44], [2.2, 5.6, 37.06], [2.55, 8.69, 37.06], [5.69, 8.86, 37.03], [4.11, 8.94, 36.64], [3.57, 5.13, 36.33], [0.84, 5.39, 36.19], [1.53, 9.09, 35.87], [6.67, 8.82, 35.74], [6.12, 5.24, 35.43], [4.57, 5.01, 35.07], [7.68, 5.0, 35.02], [0.18, 9.3, 35.02], [0.04, 10.84, 34.63], [4.33, 10.85, 34.5], [4.13, 6.01, 33.88], [0.27, 5.85, 33.71], [0.39, 8.48, 33.63], [4.36, 8.54, 33.26], [4.31, 10.14, 33.04], [3.88, 7.1, 32.73], [0.72, 7.13, 32.84], [2.28, 7.05, 32.36], [2.92, 10.42, 32.27], [5.69, 10.68, 32.37], [4.86, 6.75, 31.43], [7.62, 7.08, 31.51], [0.46, 11.2, 31.77], [1.95, 11.02, 31.1], [6.79, 10.99, 31.24], [6.34, 6.28, 30.92], [6.44, 4.73, 31.26], [2.48, 2.46, 29.89], [6.81, 9.87, 30.13]], "relaxed_positions_A": [[2.94, 13.54, 7.44], [2.94, 0.88, 8.08], [0.98, 9.18, 8.48], [2.95, 8.02, 8.39], [0.98, 1.75, 8.9], [0.98, 6.37, 9.49], [0.98, 13.67, 9.14], [0.98, 10.99, 9.78], [2.95, 4.8, 10.24], [2.94, 2.07, 10.83], [2.95, 9.6, 10.86], [2.94, 14.13, 11.23], [0.98, 7.76, 11.73], [2.95, 6.31, 11.97], [0.98, 0.03, 12.41], [0.98, 2.33, 12.61], [2.95, 10.79, 13.22], [2.95, 13.07, 13.33], [0.98, 6.8, 13.85], [2.95, 5.44, 14.11], [0.98, 13.76, 14.54], [0.98, 3.64, 14.94], [0.98, 11.0, 14.99], [0.98, 8.36, 15.52], [2.95, 2.14, 15.92], [2.95, 14.28, 16.45], [2.95, 6.87, 16.5], [2.95, 11.52, 16.91], [0.98, 5.07, 17.34], [2.95, 3.7, 17.59], [0.98, 12.21, 18.11], [0.98, 14.49, 18.23], [2.95, 8.16, 18.87], [2.95, 10.44, 18.98], [0.98, 4.18, 19.5], [2.95, 2.81, 19.75], [0.98, 11.13, 20.19], [0.98, 1.01, 20.59], [0.98, 8.38, 20.64], [0.98, 5.73, 21.17], [2.95, 14.29, 21.57], [2.95, 11.65, 22.1], [2.95, 4.24, 22.15], [2.95, 8.9, 22.56], [0.98, 2.44, 22.99], [2.95, 1.08, 23.24], [0.98, 9.58, 23.76], [0.98, 11.86, 23.88], [2.82, 5.5, 24.57], [2.88, 7.78, 24.62], [1.05, 1.61, 25.15], [3.04, 0.3, 25.42], [0.82, 8.46, 25.85], [1.05, 13.31, 26.15], [0.93, 5.81, 26.37], [1.02, 3.15, 26.82], [3.06, 12.0, 27.14], [2.94, 9.47, 27.2], [2.92, 1.65, 27.88], [2.74, 5.84, 28.44], [1.02, 14.6, 28.59], [3.02, 13.43, 28.91], [1.87, 7.64, 29.3], [1.42, 9.75, 29.37], [6.87, 13.54, 7.44], [6.87, 0.88, 8.08], [4.91, 9.18, 8.48], [6.88, 8.02, 8.39], [4.91, 1.75, 8.9], [4.91, 6.37, 9.49], [4.91, 13.67, 9.14], [4.91, 10.99, 9.78], [6.88, 4.8, 10.24], [6.87, 2.07, 10.83], [6.88, 9.6, 10.86], [6.87, 14.13, 11.23], [4.91, 7.76, 11.73], [6.88, 6.31, 11.97], [4.91, 0.03, 12.41], [4.91, 2.33, 12.61], [6.88, 10.79, 13.22], [6.88, 13.07, 13.33], [4.91, 6.8, 13.85], [6.88, 5.44, 14.11], [4.91, 13.76, 14.54], [4.91, 3.64, 14.94], [4.91, 11.0, 14.99], [4.91, 8.36, 15.52], [6.88, 2.14, 15.92], [6.88, 14.28, 16.45], [6.88, 6.87, 16.5], [6.88, 11.52, 16.91], [4.91, 5.07, 17.34], [6.88, 3.7, 17.59], [4.91, 12.21, 18.11], [4.91, 14.49, 18.23], [6.88, 8.16, 18.87], [6.88, 10.44, 18.98], [4.91, 4.18, 19.5], [6.88, 2.81, 19.75], [4.91, 11.13, 20.19], [4.91, 1.01, 20.59], [4.91, 8.38, 20.64], [4.91, 5.73, 21.17], [6.88, 14.29, 21.57], [6.88, 11.65, 22.1], [6.88, 4.24, 22.15], [6.88, 8.9, 22.56], [4.91, 2.44, 22.99], [6.88, 1.08, 23.24], [4.91, 9.58, 23.76], [4.91, 11.86, 23.88], [6.78, 5.42, 24.65], [6.83, 7.7, 24.62], [4.97, 1.62, 25.21], [6.93, 0.31, 25.41], [4.92, 8.41, 25.77], [5.05, 13.25, 26.12], [4.75, 5.73, 26.36], [4.93, 3.12, 26.94], [6.97, 11.62, 26.98], [6.82, 9.27, 28.39], [6.97, 1.7, 27.93], [6.52, 6.48, 28.7], [5.13, 14.52, 28.88], [7.15, 13.17, 28.53], [4.32, 7.33, 28.93], [4.42, 9.49, 29.25], [5.12, 3.05, 48.56], [0.2, 14.43, 46.95], [7.81, 3.52, 47.98], [1.3, 3.47, 47.22], [6.12, 3.62, 47.56], [6.61, 14.01, 46.79], [5.96, 12.62, 47.16], [2.05, 12.17, 46.82], [2.03, 2.13, 46.84], [6.21, 2.88, 46.07], [5.51, 0.22, 46.17], [2.59, 14.57, 45.74], [2.23, 13.05, 45.45], [2.49, 1.35, 45.46], [5.53, 1.62, 45.33], [3.95, 1.88, 44.99], [3.55, 12.44, 44.73], [0.86, 12.8, 44.6], [1.33, 1.69, 44.4], [6.49, 1.4, 44.02], [6.13, 12.66, 43.87], [4.54, 12.54, 43.46], [7.67, 12.38, 43.42], [0.06, 1.89, 43.42], [0.03, 3.45, 43.04], [4.25, 3.81, 42.64], [4.12, 13.83, 42.58], [0.19, 13.23, 42.11], [0.33, 1.08, 42.06], [3.96, 1.44, 41.65], [4.1, 2.99, 41.27], [3.74, 14.68, 41.26], [0.61, 14.51, 41.23], [2.18, 14.43, 40.84], [2.73, 3.47, 40.54], [5.45, 3.21, 40.41], [4.76, 14.28, 40.08], [7.48, 14.55, 39.95], [0.17, 3.35, 39.64], [1.75, 3.43, 39.25], [6.48, 3.6, 39.22], [6.12, 14.07, 39.22], [6.26, 12.53, 38.83], [2.03, 12.16, 38.42], [2.17, 2.14, 38.37], [6.1, 2.74, 37.91], [5.96, 0.11, 37.85], [2.32, 14.53, 37.44], [2.19, 12.98, 37.06], [2.55, 1.3, 37.06], [5.68, 1.46, 37.03], [4.1, 1.54, 36.64], [3.56, 12.51, 36.33], [0.83, 12.77, 36.19], [1.52, 1.7, 35.87], [6.66, 1.43, 35.74], [6.11, 12.63, 35.43], [4.53, 12.35, 35.06], [7.66, 12.38, 35.01], [0.16, 1.91, 35.01], [0.02, 3.46, 34.63], [4.47, 3.52, 34.46], [3.92, 13.42, 34.01], [0.11, 13.28, 33.71], [0.31, 1.11, 33.62], [3.88, 1.18, 33.46], [4.41, 2.66, 33.12], [3.61, 14.48, 32.86], [0.49, 14.52, 32.78], [2.06, 14.49, 32.35], [3.2, 3.38, 32.23], [5.83, 2.58, 32.36], [4.69, 14.21, 31.71], [7.3, 14.58, 31.52], [0.58, 3.23, 31.72], [2.06, 2.98, 31.22], [6.83, 3.21, 31.24], [5.99, 13.9, 30.83], [6.35, 12.35, 30.53], [2.6, 12.41, 30.48], [6.76, 2.47, 29.86], [5.12, 10.43, 48.56], [0.2, 7.05, 46.95], [7.81, 10.91, 47.98], [1.3, 10.85, 47.22], [6.12, 11.01, 47.56], [6.61, 6.62, 46.79], [5.96, 5.23, 47.16], [2.05, 4.78, 46.82], [2.03, 9.52, 46.84], [6.21, 10.27, 46.07], [5.51, 7.61, 46.17], [2.59, 7.18, 45.74], [2.23, 5.66, 45.45], [2.49, 8.74, 45.46], [5.53, 9.01, 45.33], [3.95, 9.27, 44.99], [3.55, 5.06, 44.73], [0.86, 5.41, 44.6], [1.33, 9.08, 44.4], [6.49, 8.78, 44.02], [6.13, 5.27, 43.87], [4.54, 5.16, 43.46], [7.67, 4.99, 43.42], [0.06, 9.28, 43.42], [0.03, 10.84, 43.04], [4.25, 11.2, 42.64], [4.12, 6.44, 42.58], [0.19, 5.84, 42.11], [0.33, 8.47, 42.06], [3.96, 8.83, 41.65], [4.1, 10.38, 41.27], [3.74, 7.29, 41.26], [0.61, 7.12, 41.23], [2.18, 7.05, 40.84], [2.73, 10.86, 40.54], [5.45, 10.6, 40.41], [4.76, 6.89, 40.08], [7.48, 7.16, 39.95], [0.17, 10.74, 39.64], [1.75, 10.82, 39.25], [6.48, 10.99, 39.22], [6.12, 6.69, 39.22], [6.26, 5.14, 38.83], [2.03, 4.78, 38.42], [2.17, 9.53, 38.37], [6.1, 10.13, 37.91], [5.96, 7.5, 37.85], [2.32, 7.15, 37.44], [2.19, 5.6, 37.06], [2.55, 8.68, 37.06], [5.68, 8.85, 37.03], [4.1, 8.93, 36.64], [3.56, 5.12, 36.33], [0.83, 5.38, 36.19], [1.52, 9.09, 35.87], [6.66, 8.82, 35.74], [6.11, 5.24, 35.43], [4.56, 5.03, 35.05], [7.67, 5.01, 35.0], [0.17, 9.29, 35.0], [0.03, 10.84, 34.64], [4.24, 10.87, 34.51], [4.12, 6.09, 33.91], [0.28, 5.86, 33.71], [0.37, 8.47, 33.62], [4.39, 8.59, 33.24], [4.32, 10.2, 33.03], [3.9, 7.15, 32.72], [0.72, 7.13, 32.8], [2.3, 7.09, 32.35], [2.97, 10.45, 32.19], [5.71, 10.85, 32.51], [4.88, 6.78, 31.44], [7.65, 7.04, 31.47], [0.5, 11.26, 31.79], [1.97, 11.11, 31.07], [6.83, 10.94, 31.32], [6.34, 6.31, 30.86], [6.41, 4.76, 31.22], [2.48, 2.39, 29.87], [6.79, 9.63, 30.48]], "largest_force_eV_per_A": 0.042}, "notes_on_the_results": {"warnings": ["Alone, the slab of SiO₂ has states deep in its gap, as a face that isn't fully reconstructed does. Its bare levels, the dipole and the work may therefore be far from a real surface's, and so may the line-up where the crystals hardly bond.", "The joined cell has rearranged, moving an atom of O in SiO₂ by 2.4 Å, and another search could end elsewhere.", "The crystals have begun to react or mix, and the values include that. These atoms have lost at least half of their shortest bonds to their own crystal, and are bonded to the other: 1 S of YCuS₂ (from Cu to Si).", "Alone, the slab of YCuS₂ has rearranged, moving an atom of Cu by 3.0 Å. Its bare levels are that slab's, and the work is measured against it.", "Alone, the slab of SiO₂ has rearranged, moving an atom of O by 2.3 Å. Its bare levels are that slab's, and the work is measured against it.", "The joined cell is the search's own, and wasn't started again from the lower bare film, so it may not be the lowest. A lower one would have a higher work, and could have another line-up and dipole.", "The comparison with measurements had each search's own bare slabs and joined cell, so it doesn't test a work that is found this way."], "why_null": "Values of valence_offset_eV, conduction_offset_eV, work_of_separation_J_per_m2, shortest_distance_across_A, interface_dipole_eV, alignment, other_endings and bonding that aren't known to be sound are left out."}, "run_times": ["structure search with the learned potential PET-MAD and D3 (290 atoms): 1,473 s on 16 vCPUs (AMD EPYC).", "r²SCAN+rVV10 potentials and edges of a bulk crystal in our DFT code, 2 runs (16 to 36 atoms): 5 to 17 s each on 16 vCPUs (AMD EPYC, Intel Xeon).", "HSE06 band edges of a bulk crystal in our DFT code (16 atoms): 10 s on 16 vCPUs (AMD EPYC).", "HSE06 band edges of a bulk crystal in our DFT code (36 atoms): 9 s on 60 vCPUs (AMD EPYC).", "r²SCAN+rVV10 relaxation of a slab in our DFT code, 6 runs (128 to 290 atoms): 118 to 4,095 s each on 16 vCPUs (AMD EPYC, Intel Xeon).", "r²SCAN+rVV10 single point of a slab in our DFT code, 2 runs (290 atoms): 474 to 538 s each on 60 vCPUs (AMD EPYC, Intel Xeon).", "r²SCAN+rVV10 single point of a slab in our DFT code, 3 runs (128 to 162 atoms): 84 to 262 s each on 16 vCPUs (AMD EPYC, Intel Xeon).", "r²SCAN+rVV10 relaxation of the film that starts from the table's slab in our DFT code (162 atoms): 232 s on 16 vCPUs (Intel Xeon).", "r²SCAN+rVV10 single point of the film that starts from the table's slab in our DFT code (162 atoms): 113 s on 16 vCPUs (Intel Xeon).", "HSE06 band edges of YCuS₂, at listed points and over the zone, in our DFT code (16 atoms): 17 s on 16 vCPUs (AMD EPYC).", "HSE06 band edges of SiO₂, at listed points and over the zone, in our DFT code (36 atoms): 16 s on 16 vCPUs (AMD EPYC)."]}